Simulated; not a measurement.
{"property": "migration barrier, by several methods", "host": "SiGe", "host_structure": "ordered zinc-blende", "defect": "interstitial Sb", "charge": -1, "unpaired_electrons": 0, "definition": "The highest point of the lowest path that was found on which the guest can travel without end in at least one direction, counted from the defect's lowest form (a form is a relaxed local minimum), at a fixed charge and spin. As for diffusion in equilibrium, the path needn't pass through that form, though a guest that starts there has to get out of it first. The guest may take a host atom's site while that atom stays beside it (within 3.3 Å for the lowest form, unless the path has a lower one, and about 4.7 Å on the way, or 0.3 Å more in the larger cell). It leaves out the energy to form the defect, and any trapping at others. That path is r²SCAN's, for travel within the (1 -1 -1) plane. A rough first look in r²SCAN tried the charges +3, +1, 0 and −1. This one was taken as the lowest of those over part of the gap. It needn't be the stable one at a given Fermi level.", "in_every_method": "The structures are r²SCAN's, in fixed supercells on the host's r²SCAN lattice, and the other methods' values are at those. A method shares the doubts of those that it builds on. There is no zero-point, thermal or spin–orbit term, and the two functionals have no added dispersion term. The values are for supercells with no spin polarisation, and a state with opposite moments on two parts of the defect can be lower. A charged cell has a uniform background, and no correction, which would nearly cancel in a barrier.", "check_against_measurements": "The measured barriers were of guests and vacancies, mostly in silicon, all under 2.1 eV, and none of a halogen. RPA+ and CCSD(T) came no nearer than r²SCAN. The search can miss a lower form or path, which no later method would mend, and a measured barrier can include trapping or be along a harder direction.", "methods": [{"method": "r²SCAN", "program": "dft", "how": "Plane-wave PAW DFT, on the host's r²SCAN lattice, with the supercell fixed and all atoms free. Forms were relaxed from many starts and joined by climbing-image elastic bands, in r²SCAN at 420 eV, in 64 sites with 2×2×2 k-points. The search then went on from its low forms and hops in 216 sites with one mean-value k-point. In all it took 132 relaxations and 116 bands in r²SCAN. r²SCAN's barrier is from single points on the deciding structures, at 520 eV with 2×2×2 k-points. Those runs were made earlier, and aren't among the times below.", "known_error": "It missed 20 measured barriers in covalent semiconductors by 0.11 eV on average (at worst 0.75 too low).", "barrier_eV": 0.89}, {"method": "HSE06", "program": "dft", "how": "r²SCAN's value, plus the change from r²SCAN to HSE06 in self-consistent single points, in 64 sites at 520 eV with 2×2×2 k-points.", "known_error": "It missed 20 measured barriers in covalent semiconductors by 0.14 eV on average (at worst 0.76 too low).", "barrier_eV": 0.94}, {"method": "RPA+ on r²SCAN's orbitals", "program": "dft", "how": "r²SCAN's value, plus the change from r²SCAN to exact exchange with random-phase correlation and a local short-range correction, evaluated once on r²SCAN's orbitals. That is for the whole cell of 64 sites at 500 eV, without the cores' correlation, at the one k-point (½, ½, 0).", "known_error": "It missed 19 measured barriers in covalent semiconductors by 0.11 eV on average (at worst 0.78 too low). Another k-point moved its change by up to 0.24 eV in a test with a small gap, and by 0.03 or less in four others.", "doubts": ["Some of these results are doubtful; see the notes after them."], "barrier_eV": 0.93, "each_run_with_its_scf": ["17.0 minutes on 32 vCPUs, with 18 GiB", "15.8 minutes on 32 vCPUs, with 18 GiB"], "notes_on_the_results": {"doubts": ["r²SCAN's gap at that k-point is only 0.23 eV in one structure, and the RPA is unsure at small gaps.", "r²SCAN's own value at that k-point differs by 0.68 eV from that with the cell's usual sampling, so the defect's levels disperse or its state differs."]}}, {"method": "RPA+ on HSE06's orbitals", "program": "dft", "how": "HSE06's value, plus the change from HSE06 to exact exchange with random-phase correlation and a local short-range correction, evaluated once on HSE06's orbitals. That is for the whole cell of 64 sites at 500 eV, without the cores' correlation, at the one k-point (½, ½, 0).", "known_error": "It missed 20 measured barriers in covalent semiconductors by 0.11 eV on average (at worst 0.77 too low). Other k-points moved its change by up to 0.05 eV in five hops in Si and Ge.", "doubts": ["Some of these results are doubtful; see the notes after them."], "barrier_eV": 0.92, "each_run_with_its_scf": ["20.0 minutes on 32 vCPUs, with 24 GiB", "19.6 minutes on 32 vCPUs, with 24 GiB"], "notes_on_the_results": {"doubts": ["HSE06's own value at that k-point differs by 0.69 eV from that with the cell's usual sampling, so the defect's levels disperse or its state differs.", "The program warned of gap_may_close, as given below."]}}, {"method": "CCSD(T) embedded in RPA+", "program": "dft", "how": "The value in RPA+ on HSE06's orbitals, plus the change when coupled cluster with singles, doubles and perturbative triples replaces it for a region around the defect, in the same cell and at the same k-point. It keeps about 8 to 11 virtual natural orbitals for each occupied one, with an MP2 correction for more. The rest of the crystal stays in RPA+.", "known_error": "It missed 20 measured barriers in covalent semiconductors by 0.11 eV on average (at worst 0.73 too low). A larger region or more virtual orbitals moved it by up to 0.03 eV in five simple closed-shell hops.", "why_null": "It wasn't run, since a region of whole shells, with all the nearest neighbours of the atoms that change, would have over about 48 occupied orbitals, the limit that was set for these machines' memory.", "barrier_eV": null}], "warnings_in_those_runs": {"gap_may_close": "In an SCF for embedding: The band gap may be spurious or overestimated because this calculation uses exact exchange with too few k-points."}, "structures": {"about": "r²SCAN's places in the smaller cell, in Å, of the atoms near the change, at the minimum and then at the saddle, where like atoms are paired by nearness. The saddle needn't lie beside the minimum, so the arrows needn't show a single hop, and an atom's periodic image may be nearer to the guest than the place that is shown.", "unit_cell_ang": [[5.545, 0.0, 0.0], [0.0, 5.545, 0.0], [0.0, 0.0, 5.545]], "supercell_ang": [[0.0, 0.0, 11.09], [11.09, 0.0, 0.0], [0.0, 11.09, 0.0]], "atoms": ["Sb 0.00 0.00 0.00 → 0.33 -0.80 -0.85", "Si 0.37 2.37 -0.36 → -0.06 1.68 0.16", "Si 2.01 2.14 -2.01 → 1.86 1.88 -1.24", "Si -0.04 -1.19 -2.60 → 0.36 -0.73 -3.32", "Ge 2.16 -0.15 -2.16 → 2.05 0.94 -3.30", "Ge -1.64 3.11 -1.31 → -1.57 2.92 -1.22", "Ge 1.31 3.11 1.64 → 1.20 3.02 1.67", "Ge 1.16 -2.72 -4.04 → 1.31 -2.71 -4.14", "Ge -1.52 0.14 -3.95 → -1.63 0.22 -4.13", "Ge 4.01 3.03 -1.12 → 3.98 2.93 -1.00", "Ge 1.13 3.03 -4.01 → 1.10 2.97 -4.21", "Ge 3.92 -0.15 -3.92 → 4.08 0.01 -4.13", "Ge -1.52 -2.64 -1.27 → -1.60 -2.70 -1.18", "Si 2.60 -1.19 0.05 → 2.62 -1.33 0.20", "Ge -1.81 -0.06 1.81 → -1.54 0.22 1.56", "Si 2.69 4.46 0.26 → 2.62 4.39 0.29", "Si -0.25 4.46 -2.69 → -0.12 4.25 -2.59", "Si 2.58 -1.37 -5.44 → 2.69 -1.34 -5.53", "Ge 1.27 -2.64 1.52 → 1.24 -2.71 1.62", "Si -2.99 -1.33 0.19 → -2.92 -1.27 0.21", "Si -0.19 -1.33 2.99 → -0.18 -1.25 2.92", "Si -0.16 1.51 -5.35 → -0.28 1.59 -5.55"]}, "run_times": ["r²SCAN single point, in the DFT code, 2 runs (65 atoms): 19 s each on 16 vCPUs (AMD EPYC).", "HSE06 single point, in the DFT code, 2 runs (65 atoms): 113 to 115 s each on 16 vCPUs (AMD EPYC).", "RPA+ single point on r²SCAN's orbitals, in the DFT code, 2 runs (65 atoms): 947 to 1,024 s each on 32 vCPUs (AMD EPYC).", "RPA+ single point on HSE06's orbitals, in the DFT code, 2 runs (65 atoms): 1,179 to 1,202 s each on 32 vCPUs (AMD EPYC)."]}